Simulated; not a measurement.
{"series": "S at the grain boundaries of Cu (fcc)", "what_changes": "the boundary", "about": "These values are gathered from the members' own records, and the series may have further members that aren't given here. A pair of members is compared in the methods that have both. The methods disagree on it if two put it in opposite orders, each by more than any stated margin, and it's otherwise too close to tell if one is within that margin. Signs are counted likewise. A percentage is null where the mean size is within the margin. Agreement between methods doesn't show that they're right.", "quantities": [{"quantity": "segregation energy, in eV: the guest's lowest form at the boundary less its lowest in the bulk, so negative where it's bound", "methods_and_checks": ["r²SCAN relaxations, from a learned potential's search, with the other methods as single points on those structures, scaled to their own lattices. They're at 0 K, with one guest in a small periodic cell. In our tests on 14 cases in metals, twice the area moved the lowest segregation energy by 0.04 eV on average (6% of the mean size, and at most 0.20 eV), and the change in the work of separation by 0.05 eV on average (5% of the mean size, and at most 0.39 eV). Harder searches on other potentials found a form over 0.05 eV lower, in the bulk or at the boundary, in none of 40 random cases, and on the faces in 1 of 40. This sort missed its lab check, of segregation energies in metals. Differences between guests' enthalpies in one metal were off by 0.43 eV, or 139% of their measured size. The median of three of our higher-energy boundaries stood for a polycrystal. Ours is the lowest site's energy at 0 K, while a measurement is made hot, and averages over many sites."], "members": [{"member": "Σ3 (111)[1-10] symmetric tilt boundary", "r²SCAN": -0.01, "PBEsol": -0.02, "RPBE": -0.01}, {"member": "Σ11 (113)[1-10] symmetric tilt boundary", "r²SCAN": -0.38, "PBEsol": -0.35, "RPBE": -0.3}, {"member": "Σ7 (111) twist boundary", "r²SCAN": -0.53, "PBEsol": -0.49, "RPBE": -0.44}, {"member": "Σ3 (112)[1-10] symmetric tilt boundary", "r²SCAN": -0.5, "PBEsol": -0.41, "RPBE": -0.4}, {"member": "Σ9 (114)[1-10] symmetric tilt boundary", "r²SCAN": -0.51, "PBEsol": -0.49, "RPBE": -0.41}, {"member": "Σ9 (111)/(-1-15)[1-10] asymmetric tilt boundary", "r²SCAN": -0.65, "PBEsol": -0.59, "RPBE": -0.54}, {"member": "Σ27 (115)[1-10] symmetric tilt boundary", "r²SCAN": -0.35, "PBEsol": -0.33, "RPBE": -0.27}, {"member": "Σ11 (332)[1-10] symmetric tilt boundary", "r²SCAN": -0.68, "PBEsol": -0.63, "RPBE": -0.58}, {"member": "Σ5 (001) twist boundary", "r²SCAN": -0.7, "PBEsol": -0.64, "RPBE": -0.58}, {"member": "Σ13 (320)[001] symmetric tilt boundary", "r²SCAN": -0.88, "PBEsol": -0.84, "RPBE": -0.74}, {"member": "Σ9 (221)[1-10] symmetric tilt boundary", "r²SCAN": -0.75, "PBEsol": -0.69, "RPBE": -0.6}, {"member": "Σ19 (331)[1-10] symmetric tilt boundary", "r²SCAN": -0.66, "PBEsol": -0.63, "RPBE": -0.56}, {"member": "Σ13 (431)[-111] symmetric tilt boundary", "r²SCAN": -1.09, "PBEsol": -1.01, "RPBE": -0.93}, {"member": "Σ13 (510)[001] symmetric tilt boundary", "r²SCAN": -1.09, "PBEsol": -0.98, "RPBE": -0.9}, {"member": "Σ7 (321)[-111] symmetric tilt boundary", "r²SCAN": -1.09, "PBEsol": -1.02, "RPBE": -0.91}, {"member": "Σ5 (310)[001] symmetric tilt boundary", "r²SCAN": -1.03, "PBEsol": -0.93, "RPBE": -0.85}, {"member": "Σ17 (410)[001] symmetric tilt boundary", "r²SCAN": -1.04, "PBEsol": -0.94, "RPBE": -0.86}, {"member": "Σ5 (210)[001] symmetric tilt boundary", "r²SCAN": -1.16, "PBEsol": -1.08, "RPBE": -0.97}], "agreement": {"margin": 0.05, "all methods": {"on_each_member's_sign": {"agree": 17, "disagree": 0, "too_close_to_tell": 1}, "on_each_pair's_order": {"agree": 131, "disagree": 0, "too_close_to_tell": 22}}, "PBEsol against r²SCAN": {"on_each_member's_sign": {"agree": 17, "disagree": 0, "too_close_to_tell": 1}, "on_each_pair's_order": {"agree": 134, "disagree": 0, "too_close_to_tell": 19}, "mean_difference": 0.0572, "mean_absolute_difference_as_percent_of_the_mean_size": 8.0, "mean_absolute_difference_in_changes_between_members_as_percent_of_their_mean_size": 10.4}, "RPBE against r²SCAN": {"on_each_member's_sign": {"agree": 17, "disagree": 0, "too_close_to_tell": 1}, "on_each_pair's_order": {"agree": 131, "disagree": 0, "too_close_to_tell": 22}, "mean_difference": 0.125, "mean_absolute_difference_as_percent_of_the_mean_size": 17.2, "mean_absolute_difference_in_changes_between_members_as_percent_of_their_mean_size": 15.5}}}, {"quantity": "change in the ideal work of separation, in eV for each guest, when the boundary is parted into two free faces, with the guest in its lowest form on or just under either face", "methods_and_checks": ["r²SCAN relaxations, from a learned potential's search, with the other methods as single points on those structures, scaled to their own lattices. They're at 0 K, with one guest in a small periodic cell. In our tests on 14 cases in metals, twice the area moved the lowest segregation energy by 0.04 eV on average (6% of the mean size, and at most 0.20 eV), and the change in the work of separation by 0.05 eV on average (5% of the mean size, and at most 0.39 eV). Harder searches on other potentials found a form over 0.05 eV lower, in the bulk or at the boundary, in none of 40 random cases, and on the faces in 1 of 40. This sort passed its lab check, of the sign of a guest's effect on cohesion in metals. Most of those measurements are loose, and the size of the change is unchecked."], "members": [{"member": "Σ3 (111)[1-10] symmetric tilt boundary", "r²SCAN": -2.2, "PBEsol": -1.95, "RPBE": -1.99}, {"member": "Σ11 (113)[1-10] symmetric tilt boundary", "r²SCAN": -2.23, "PBEsol": -2.04, "RPBE": -1.95}, {"member": "Σ7 (111) twist boundary", "r²SCAN": -1.69, "PBEsol": -1.47, "RPBE": -1.56}, {"member": "Σ3 (112)[1-10] symmetric tilt boundary", "r²SCAN": -2.09, "PBEsol": -1.98, "RPBE": -1.85}, {"member": "Σ9 (114)[1-10] symmetric tilt boundary", "r²SCAN": -2.04, "PBEsol": -1.85, "RPBE": -1.8}, {"member": "Σ9 (111)/(-1-15)[1-10] asymmetric tilt boundary", "r²SCAN": -2.2, "PBEsol": -2.01, "RPBE": -1.97}, {"member": "Σ27 (115)[1-10] symmetric tilt boundary", "note": "Relaxed again without the guest, the host of the form that the cut leaves ends in another form, 0.22 eV below the clean parted cell in r²SCAN. The guest's energies there count from that host. If it takes that form only once the guest has gone, they're too high by as much.", "r²SCAN": -2.45, "PBEsol": -2.22, "RPBE": -2.2}, {"member": "Σ11 (332)[1-10] symmetric tilt boundary", "r²SCAN": -1.85, "PBEsol": -1.7, "RPBE": -1.6}, {"member": "Σ5 (001) twist boundary", "r²SCAN": -2.12, "PBEsol": -1.95, "RPBE": -1.93}, {"member": "Σ13 (320)[001] symmetric tilt boundary", "r²SCAN": -1.81, "PBEsol": -1.62, "RPBE": -1.57}, {"member": "Σ9 (221)[1-10] symmetric tilt boundary", "r²SCAN": -1.76, "PBEsol": -1.61, "RPBE": -1.55}, {"member": "Σ19 (331)[1-10] symmetric tilt boundary", "r²SCAN": -1.86, "PBEsol": -1.69, "RPBE": -1.61}, {"member": "Σ13 (431)[-111] symmetric tilt boundary", "r²SCAN": -1.52, "PBEsol": -1.35, "RPBE": -1.36}, {"member": "Σ13 (510)[001] symmetric tilt boundary", "r²SCAN": -1.7, "PBEsol": -1.58, "RPBE": -1.57}, {"member": "Σ7 (321)[-111] symmetric tilt boundary", "r²SCAN": -1.47, "PBEsol": -1.35, "RPBE": -1.26}, {"member": "Σ5 (310)[001] symmetric tilt boundary", "r²SCAN": -1.69, "PBEsol": -1.55, "RPBE": -1.55}, {"member": "Σ17 (410)[001] symmetric tilt boundary", "r²SCAN": -1.77, "PBEsol": -1.64, "RPBE": -1.63}, {"member": "Σ5 (210)[001] symmetric tilt boundary", "r²SCAN": -1.48, "PBEsol": -1.37, "RPBE": -1.25}], "agreement": {"margin": 0.05, "all methods": {"on_each_member's_sign": {"agree": 18, "disagree": 0}, "on_each_pair's_order": {"agree": 117, "disagree": 0, "too_close_to_tell": 36}}, "PBEsol against r²SCAN": {"on_each_member's_sign": {"agree": 18, "disagree": 0}, "on_each_pair's_order": {"agree": 130, "disagree": 0, "too_close_to_tell": 23}, "mean_difference": 0.167, "mean_absolute_difference_as_percent_of_the_mean_size": 8.8, "mean_absolute_difference_in_changes_between_members_as_percent_of_their_mean_size": 14.6}, "RPBE against r²SCAN": {"on_each_member's_sign": {"agree": 18, "disagree": 0}, "on_each_pair's_order": {"agree": 120, "disagree": 0, "too_close_to_tell": 33}, "mean_difference": 0.207, "mean_absolute_difference_as_percent_of_the_mean_size": 11.0, "mean_absolute_difference_in_changes_between_members_as_percent_of_their_mean_size": 16.4}}}]}